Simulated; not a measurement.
{"material": "I4/mmm La₂O₂Te(103) on C2/m SrBi₂O₄(100)", "family": "junctions of semiconductors and insulators", "design": {"substrate": "SrBi2O4", "film": "La2O2Te", "fit": 1}, "method": "One abrupt interface between two stoichiometric slabs in vacuum, at 0 K, with the film strained to the substrate. Each crystal was relaxed beforehand in r²SCAN+rVV10 in VASP. The learned potential PET-MAD ranked its faces and endings, and with D3 chose the arrangement, and but for a ferromagnet set the film's thinning and inner displacements and each slab's far face, which DFT holds as they are. r²SCAN+rVV10 in our DFT code (PAW, 480 eV, dipole correction) relaxed up to 6 Å on each side of the interface, and the same atoms of each slab alone, for up to three pairs of endings. The values are those of the pair with the highest work of separation less what its two cuts cost in the potential. Band edges are those of the unstrained bulk crystals in HSE06, plus any spin–orbit shift from r²SCAN in VASP, lined up by the atoms' potentials in each slab's middle, and followed to the interface along any field there.", "check_against_measurements": {"summary": "The valence offsets were compared with published measurements on 103 pairs, whatever face was measured, and the conduction offsets on 40, many of them derived from measured gaps. They were 0.91 and 0.93 eV off (root mean square). Half of the valence offsets were within 0.38 eV, but 19 missed by over 1 eV, and the worst by 3.9 eV. Sorted afterwards, those with a face that is said to be made neutral by a partly filled plane, or with a warning of a field, did no better than predicting no change, and those with a gap of over 6 eV were about 1.2 eV off. The work and the dipole are unchecked. About a fifth of the library was added after this comparison: most of its magnets, ordered alloys and semimetals, every crystal of over 24 atoms, and those with Pr, Nd or a noble gas.", "properties": {"valence offset": {"bar": "missed, with a mean error in a change of 0.92 eV, against a bar of 0.35 and 1.76 for predicting no change", "least_change_taken_as_resolved": "0.95 eV"}, "conduction offset": {"bar": "missed, with a mean error in a change of 0.70 eV, against a bar of 0.35 and 1.42 for predicting no change", "least_change_taken_as_resolved": "0.95 eV"}}}, "known_limit": "Our DFT code often warns that a k-mesh, which is shifted off Γ, lacks the crystal's symmetry. For 107 bulk crystals with that warning, the HSE06 gaps were within 0.1 eV of VASP's. Its effect on the slabs is untested.", "warnings": ["Nothing tests whether the two crystals would react, or whether this interface could be grown. Other faces, endings or oxygen contents can give very different values."], "substrate": {"formula": "SrBi2O4", "space_group": "C2/m", "lattice_lengths_A": [19.207, 4.337, 6.036], "face": "(100)", "cells_in_the_ending": 1, "outer_planes_before_relaxing": "BiO₂, Bi at 0.4 Å, O at 1.9 Å, O at 2.5 Å", "hse06_gap_eV": 3.53, "spin_orbit_coupling_included": true, "bare_ionisation_energy_eV": 5.39, "bare_electron_affinity_eV": 1.86}, "film": {"formula": "La2O2Te", "space_group": "I4/mmm", "lattice_lengths_A": [4.113, 4.113, 13.07], "face": "(103)", "cells_in_the_ending": 1, "outer_planes_before_relaxing": "O, La₂Te at 0.7 Å, O at 1.5 Å, O at 3.0 Å", "hse06_gap_eV": 2.62, "spin_orbit_coupling_included": true, "bare_ionisation_energy_eV": 4.2, "bare_electron_affinity_eV": 1.58}, "fit": "3 cells of La₂O₂Te(103) on 4 of SrBi₂O₄(100), with [33-1] along [021], in 104.7 Å² and 217 atoms; the film is strained by −2.2% and −3.5% in the plane and +2.5% along its normal", "values": {"valence_offset_eV": 1.75, "conduction_offset_eV": 0.83, "work_of_separation_J_per_m2": 0.44, "shortest_distance_across_A": 2.71, "interface_dipole_eV": 0.55, "alignment": "staggered (type II), with the lower conduction edge in SrBi₂O₄ and the higher valence edge in La₂O₂Te"}, "standard_errors": {}, "definitions": {"valence_offset_eV": "The film's valence edge less the substrate's.", "conduction_offset_eV": "The film's conduction edge less the substrate's.", "work_of_separation_J_per_m2": "The energy to part the interface into two relaxed slabs, with the film still strained.", "shortest_distance_across_A": "The shortest distance between an atom of the substrate and one of the film.", "interface_dipole_eV": "How far joining raises the film's levels against the substrate's, from where a common vacuum level puts them."}, "search": ["the learned potential PET-MAD, with D3's dispersion, relaxed 32 placings, and has a work of separation of 0.52 J/m² for this one", "SrBi₂O₄ ends, before relaxing and in one cell of its face, in BiO₂, Bi at 0.4 Å, O at 1.9 Å, O at 2.5 Å", "La₂O₂Te ends, before relaxing and in one cell of its face, in O, La₂Te at 0.7 Å, O at 1.5 Å, O at 3.0 Å"], "other_endings": [], "bonding": "shortest distance across 2.71 Å (La–O, the film's atom first); contacts within 1.17 times their covalent radii and 0.7 Å of both atoms' shortest: La–O 1.9 per nm² at 2.71–2.80 Å, La–Bi 2.9 per nm² at 3.48–3.72 Å", "structure": {"cell_A": [[8.675, 6.036, 0.0], [-8.675, 6.036, 0.0], [0.0, 0.0, 51.84]], "symbols": "Bi O O Bi O O Sr Sr O O Bi O O Bi Bi O O Bi O O Sr Sr O O Bi O O Bi Bi O O Bi O O Sr Sr O O Bi O O Bi Bi O O Bi O O Sr Sr O O Bi O O Bi Bi O O Bi O O Sr Sr O O Bi O O Bi Bi O O Bi O O Sr Sr O O Bi O O Bi Bi O O Bi O O Sr Sr O O Bi O O Bi Bi O O Bi O O Sr Sr O O Bi O O Bi O La Te La O O La Te La O O La Te La O O La Te La O O La Te La O O La Te La O O La Te La O O La Te La O O La Te La O O La Te La O O La Te La O O La Te La O O La Te La O O La Te La O O La Te La O O La Te La O O La Te La O O La Te La O O La Te La O O La Te La O O La Te La O", "substrate_atoms": 112, "positions_from_the_learned_potential_A": [[-2.17, 9.14, 6.67], [4.34, 3.73, 6.96], [6.51, 5.21, 7.01], [4.34, 5.89, 7.09], [-2.17, 8.42, 8.56], [0.0, 11.88, 9.1], [4.34, 3.43, 9.72], [-2.17, 6.59, 10.25], [-2.17, 10.22, 10.87], [-4.34, 7.63, 11.41], [-2.17, 10.15, 12.89], [4.34, 4.8, 13.04], [-2.17, 6.28, 13.04], [-0.0, 6.93, 13.33], [4.34, 3.79, 16.22], [-2.17, 10.47, 16.5], [4.34, 5.92, 16.51], [-2.17, 6.6, 16.66], [-0.0, 9.12, 18.13], [-2.18, 6.51, 18.68], [-2.14, 10.13, 19.25], [-4.36, 7.28, 19.82], [4.39, 4.87, 20.44], [-2.18, 8.36, 20.98], [-0.04, 10.96, 22.65], [6.46, 5.61, 23.36], [-4.38, 7.03, 22.61], [-2.11, 7.61, 22.84], [2.17, 3.1, 6.67], [0.0, 3.73, 6.96], [2.17, 5.21, 7.01], [-0.0, 5.89, 7.09], [2.17, 2.38, 8.56], [4.34, 5.84, 9.1], [0.0, 3.43, 9.72], [-6.5, 6.59, 10.25], [2.17, 4.19, 10.87], [0.0, 1.6, 11.41], [2.17, 4.11, 12.89], [0.0, 4.8, 13.04], [-6.51, 6.28, 13.04], [-4.34, 6.93, 13.33], [0.0, 3.79, 16.22], [2.17, 4.43, 16.5], [0.0, 5.92, 16.51], [-6.51, 6.6, 16.66], [4.34, 3.08, 18.13], [-6.52, 6.52, 18.67], [2.17, 4.08, 19.25], [-0.02, 1.24, 19.83], [0.07, 4.84, 20.45], [2.18, 2.21, 21.0], [4.34, 4.85, 22.46], [2.21, 5.47, 22.8], [-0.02, 1.04, 22.54], [2.13, 1.69, 22.95], [2.17, 9.14, 6.67], [0.0, 9.77, 6.96], [-6.5, 5.21, 7.01], [-0.0, 11.93, 7.09], [2.17, 8.42, 8.56], [-4.34, 5.84, 9.1], [0.0, 9.46, 9.72], [2.17, 6.59, 10.25], [2.17, 10.22, 10.87], [0.0, 7.63, 11.41], [2.17, 10.15, 12.89], [0.0, 10.83, 13.04], [2.17, 6.28, 13.04], [4.34, 6.93, 13.33], [0.0, 9.82, 16.22], [2.17, 10.47, 16.5], [0.0, 11.95, 16.51], [2.17, 6.6, 16.66], [-4.34, 3.08, 18.13], [2.17, 6.48, 18.67], [2.14, 10.16, 19.28], [0.0, 7.23, 19.76], [-0.01, 10.95, 20.61], [2.15, 8.26, 20.89], [-4.31, 4.89, 22.55], [-6.55, 5.56, 23.32], [0.04, 6.99, 22.47], [2.18, 7.64, 22.78], [-2.17, 3.1, 6.67], [-4.33, 3.73, 6.96], [-2.17, 5.21, 7.01], [-4.34, 5.89, 7.09], [-2.17, 2.38, 8.56], [0.0, 5.84, 9.1], [-4.34, 3.43, 9.72], [6.51, 6.59, 10.25], [-2.17, 4.19, 10.87], [4.34, 7.63, 11.41], [-2.17, 4.11, 12.89], [-4.34, 4.8, 13.04], [6.51, 6.28, 13.04], [-0.0, 0.89, 13.33], [-4.34, 3.79, 16.22], [-2.17, 4.43, 16.5], [-4.34, 5.92, 16.51], [6.51, 6.6, 16.66], [-0.0, 3.08, 18.13], [6.52, 6.48, 18.67], [-2.18, 4.12, 19.32], [4.36, 7.26, 19.76], [-4.49, 4.91, 20.53], [-2.17, 2.23, 20.93], [0.01, 4.82, 22.47], [-2.17, 5.51, 22.39], [4.36, 7.02, 22.42], [-2.2, 1.74, 22.92], [-4.04, 3.44, 45.17], [-1.8, 3.45, 44.42], [0.92, 9.49, 44.44], [3.75, 7.47, 44.44], [5.95, 7.47, 43.65], [-1.4, 3.44, 42.14], [0.87, 7.47, 41.47], [3.63, 9.48, 41.42], [6.39, 7.47, 41.29], [-0.04, 9.48, 40.62], [1.32, 7.47, 39.13], [3.56, 7.46, 38.4], [-2.35, 3.44, 38.34], [0.43, 9.49, 38.3], [2.67, 9.48, 37.57], [4.04, 7.47, 36.06], [6.29, 7.46, 35.34], [0.38, 7.47, 35.28], [3.15, 9.49, 35.23], [-3.28, 3.44, 34.51], [-1.91, 1.43, 33.0], [0.34, 9.47, 32.28], [3.11, 7.47, 32.21], [-2.8, 3.45, 32.17], [-0.56, 3.44, 31.44], [0.8, 9.48, 29.95], [3.03, 9.51, 29.26], [5.79, 7.48, 29.19], [-0.09, 7.46, 29.11], [2.18, 7.46, 28.45], [3.49, 9.49, 26.92], [-2.96, 3.46, 26.23], [-0.15, 1.44, 26.2], [2.64, 7.45, 26.18], [4.86, 7.52, 25.45], [-4.04, 7.47, 45.17], [-1.8, 7.47, 44.42], [0.92, 1.44, 44.44], [-4.93, 5.46, 44.44], [-2.73, 5.46, 43.65], [-1.4, 7.47, 42.14], [-7.8, 5.46, 41.47], [-5.05, 7.47, 41.42], [-2.28, 5.46, 41.29], [-0.04, 1.43, 40.62], [-7.36, 5.45, 39.13], [-5.11, 5.45, 38.4], [-2.35, 7.47, 38.34], [0.43, 1.44, 38.3], [-6.01, 7.46, 37.57], [-4.63, 5.45, 36.06], [-2.39, 5.45, 35.34], [0.38, 11.49, 35.28], [-5.52, 7.47, 35.23], [-3.28, 7.46, 34.51], [-1.91, 5.45, 33.0], [0.34, 1.43, 32.28], [-5.57, 5.46, 32.21], [-2.8, 7.47, 32.17], [-0.56, 7.46, 31.44], [0.8, 1.43, 29.95], [-5.66, 7.45, 29.22], [-2.88, 5.46, 29.18], [-0.12, 11.49, 29.08], [-6.55, 5.45, 28.4], [-5.23, 7.46, 26.87], [-3.01, 7.46, 26.2], [-0.16, 5.49, 26.16], [-6.13, 5.44, 26.01], [-3.83, 5.44, 25.44], [4.64, 5.46, 45.17], [6.88, 5.46, 44.42], [0.92, 5.46, 44.44], [3.75, 3.45, 44.44], [-2.73, 9.48, 43.65], [7.27, 5.46, 42.14], [0.87, 3.44, 41.47], [3.63, 5.45, 41.42], [-2.28, 9.48, 41.29], [-0.04, 5.46, 40.62], [1.32, 3.44, 39.13], [3.56, 3.44, 38.4], [6.33, 5.46, 38.34], [0.43, 5.46, 38.3], [2.67, 5.45, 37.57], [4.04, 3.44, 36.06], [-2.39, 9.47, 35.34], [0.38, 3.44, 35.28], [3.15, 5.46, 35.23], [5.39, 5.45, 34.51], [-1.91, 9.48, 33.0], [0.34, 5.45, 32.28], [3.11, 3.44, 32.21], [5.88, 5.46, 32.17], [-0.56, 11.49, 31.44], [0.82, 5.45, 29.96], [3.07, 5.44, 29.25], [-2.88, 9.46, 29.16], [-0.1, 3.45, 29.1], [2.16, 3.45, 28.41], [3.55, 5.44, 26.88], [5.79, 5.44, 25.87], [-0.15, 9.42, 26.13], [2.59, 3.48, 26.11], [4.81, 3.4, 25.37]], "relaxed_positions_A": [[-2.17, 9.14, 6.67], [4.34, 3.73, 6.96], [6.51, 5.21, 7.01], [4.34, 5.89, 7.09], [-2.17, 8.42, 8.56], [0.0, 11.88, 9.1], [4.34, 3.43, 9.72], [-2.17, 6.59, 10.25], [-2.17, 10.22, 10.87], [-4.34, 7.63, 11.41], [-2.17, 10.15, 12.89], [4.34, 4.8, 13.04], [-2.17, 6.28, 13.04], [0.0, 6.93, 13.33], [4.34, 3.79, 16.22], [-2.17, 10.47, 16.5], [4.34, 5.92, 16.51], [-2.17, 6.6, 16.66], [0.0, 9.12, 18.13], [-2.18, 6.52, 18.67], [-2.13, 10.13, 19.26], [-4.35, 7.28, 19.84], [4.41, 4.86, 20.43], [-2.17, 8.37, 20.99], [-0.03, 10.96, 22.65], [6.47, 5.6, 23.3], [-4.38, 7.02, 22.58], [-2.12, 7.58, 22.84], [2.17, 3.1, 6.67], [0.0, 3.73, 6.96], [2.17, 5.21, 7.01], [-0.0, 5.89, 7.09], [2.17, 2.38, 8.56], [4.34, 5.84, 9.1], [0.0, 3.43, 9.72], [-6.5, 6.59, 10.25], [2.17, 4.19, 10.87], [0.0, 1.6, 11.41], [2.17, 4.11, 12.89], [0.0, 4.8, 13.04], [-6.51, 6.28, 13.04], [-4.34, 6.93, 13.33], [0.0, 3.79, 16.22], [2.17, 4.43, 16.5], [0.0, 5.92, 16.51], [-6.51, 6.6, 16.66], [4.34, 3.08, 18.13], [-6.52, 6.53, 18.66], [2.18, 4.08, 19.27], [-0.02, 1.25, 19.85], [0.06, 4.83, 20.43], [2.17, 2.23, 21.0], [4.35, 4.83, 22.45], [2.2, 5.45, 22.68], [-0.01, 1.03, 22.52], [2.14, 1.67, 22.95], [2.17, 9.14, 6.67], [0.0, 9.77, 6.96], [-6.5, 5.21, 7.01], [-0.0, 11.93, 7.09], [2.17, 8.42, 8.56], [-4.34, 5.84, 9.1], [0.0, 9.46, 9.72], [2.17, 6.59, 10.25], [2.17, 10.22, 10.87], [0.0, 7.63, 11.41], [2.17, 10.15, 12.89], [0.0, 10.83, 13.04], [2.17, 6.28, 13.04], [4.34, 6.93, 13.33], [0.0, 9.82, 16.22], [2.17, 10.47, 16.5], [0.0, 11.95, 16.51], [2.17, 6.6, 16.66], [-4.34, 3.08, 18.13], [2.17, 6.49, 18.66], [2.13, 10.16, 19.29], [0.0, 7.23, 19.78], [-0.01, 10.94, 20.59], [2.15, 8.27, 20.9], [-4.31, 4.87, 22.54], [-6.53, 5.55, 23.29], [0.03, 6.96, 22.45], [2.17, 7.6, 22.78], [-2.17, 3.1, 6.67], [-4.33, 3.73, 6.96], [-2.17, 5.21, 7.01], [-4.34, 5.89, 7.09], [-2.17, 2.38, 8.56], [0.0, 5.84, 9.1], [-4.34, 3.43, 9.72], [6.51, 6.59, 10.25], [-2.17, 4.19, 10.87], [4.34, 7.63, 11.41], [-2.17, 4.11, 12.89], [-4.34, 4.8, 13.04], [6.51, 6.28, 13.04], [0.0, 0.89, 13.33], [-4.34, 3.79, 16.22], [-2.17, 4.43, 16.5], [-4.34, 5.92, 16.51], [6.51, 6.6, 16.66], [0.0, 3.08, 18.13], [6.52, 6.5, 18.66], [-2.19, 4.13, 19.34], [4.36, 7.26, 19.78], [-4.49, 4.9, 20.52], [-2.18, 2.24, 20.95], [-0.01, 4.8, 22.45], [-2.18, 5.49, 22.33], [4.36, 7.0, 22.41], [-2.22, 1.72, 22.94], [-4.08, 3.46, 45.24], [-1.84, 3.46, 44.49], [0.88, 9.5, 44.5], [3.7, 7.48, 44.51], [5.9, 7.48, 43.72], [-1.45, 3.46, 42.2], [0.83, 7.48, 41.54], [3.58, 9.49, 41.48], [6.35, 7.48, 41.36], [-0.09, 9.49, 40.69], [1.27, 7.48, 39.19], [3.52, 7.47, 38.47], [-2.39, 3.46, 38.41], [0.38, 9.5, 38.36], [2.62, 9.49, 37.64], [4.0, 7.48, 36.13], [6.24, 7.47, 35.41], [0.34, 7.48, 35.34], [3.11, 9.5, 35.3], [-3.33, 3.45, 34.57], [-1.95, 1.44, 33.06], [0.29, 9.48, 32.34], [3.06, 7.48, 32.28], [-2.84, 3.46, 32.23], [-0.6, 3.45, 31.51], [0.78, 9.49, 30.0], [3.03, 9.52, 29.3], [5.79, 7.49, 29.2], [-0.1, 7.47, 29.17], [2.18, 7.47, 28.5], [3.51, 9.51, 26.94], [-2.94, 3.48, 26.25], [-0.15, 1.47, 26.21], [2.65, 7.47, 26.23], [4.87, 7.54, 25.41], [-4.08, 7.48, 45.24], [-1.84, 7.48, 44.49], [0.88, 1.45, 44.5], [-4.97, 5.47, 44.51], [-2.77, 5.47, 43.72], [-1.45, 7.48, 42.2], [-7.85, 5.47, 41.54], [-5.09, 7.48, 41.48], [-2.33, 5.47, 41.36], [-0.09, 1.44, 40.69], [-7.4, 5.47, 39.19], [-5.16, 5.46, 38.47], [-2.39, 7.48, 38.41], [0.38, 1.45, 38.36], [-6.05, 7.48, 37.64], [-4.68, 5.47, 36.13], [-2.43, 5.46, 35.41], [0.34, 11.5, 35.34], [-5.57, 7.48, 35.3], [-3.33, 7.48, 34.57], [-1.95, 5.47, 33.06], [0.29, 1.44, 32.34], [-5.61, 5.47, 32.28], [-2.84, 7.48, 32.23], [-0.6, 7.48, 31.51], [0.79, 1.44, 30.0], [-5.66, 7.45, 29.27], [-2.88, 5.47, 29.19], [-0.13, 11.5, 29.14], [-6.55, 5.46, 28.43], [-5.21, 7.46, 26.9], [-2.98, 7.47, 26.24], [-0.13, 5.49, 26.17], [-6.11, 5.45, 26.05], [-3.81, 5.46, 25.4], [4.6, 5.47, 45.24], [6.83, 5.47, 44.49], [0.88, 5.47, 44.5], [3.7, 3.46, 44.51], [-2.77, 9.49, 43.72], [7.23, 5.47, 42.2], [0.83, 3.46, 41.54], [3.58, 5.47, 41.48], [-2.33, 9.49, 41.36], [-0.09, 5.47, 40.69], [1.27, 3.45, 39.19], [3.52, 3.45, 38.47], [6.29, 5.47, 38.41], [0.38, 5.47, 38.36], [2.62, 5.46, 37.64], [4.0, 3.45, 36.13], [-2.43, 9.48, 35.41], [0.34, 3.46, 35.34], [3.11, 5.47, 35.3], [5.35, 5.46, 34.57], [-1.95, 9.49, 33.06], [0.29, 5.46, 32.34], [3.06, 3.46, 32.28], [5.84, 5.47, 32.23], [-0.6, 11.5, 31.51], [0.81, 5.46, 30.01], [3.07, 5.45, 29.3], [-2.88, 9.47, 29.18], [-0.1, 3.46, 29.17], [2.17, 3.46, 28.45], [3.58, 5.45, 26.9], [5.79, 5.44, 25.92], [-0.13, 9.45, 26.17], [2.6, 3.48, 26.16], [4.83, 3.4, 25.35]], "largest_force_eV_per_A": 0.026}, "run_times": ["structure search with the learned potential PET-MAD and D3 (217 atoms): 551 s on 16 vCPUs (AMD EPYC).", "r²SCAN+rVV10 potentials and edges of a bulk crystal in our DFT code, 2 runs (5 to 14 atoms): 6 to 9 s each on 16 vCPUs (AMD EPYC).", "HSE06 band edges of a bulk crystal in our DFT code, 2 runs (5 to 14 atoms): 13 to 17 s each on 16 vCPUs (AMD EPYC, Intel Xeon).", "r²SCAN+rVV10 relaxation of a slab in our DFT code, 3 runs (105 to 217 atoms): 111 to 1,351 s each on 16 vCPUs (AMD EPYC, Intel Xeon).", "r²SCAN+rVV10 single point of a slab in our DFT code, 3 runs (105 to 217 atoms): 26 to 311 s each on 16 vCPUs (AMD EPYC)."]}